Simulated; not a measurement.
{"series": "Adsorption of the hydrides of group 15 on bare monoclinic HfO₂(001)", "what_changes": "the element", "about": "These values are gathered from the members' own records, and the series may have further members that aren't given here. A pair of members is compared in the methods that have both. The methods disagree on it if two put it in opposite orders, each by more than any stated margin, and it's otherwise too close to tell if one is within that margin. Signs are counted likewise. A percentage is null where the mean size is within the margin. Agreement between methods doesn't show that they're right.", "quantities": [{"quantity": "adsorption energy, in eV", "methods_and_checks": ["Plane-wave PAW DFT, with one adsorbate in a periodic slab's cell. A learned potential proposed the poses, r²SCAN+rVV10 relaxed the best, and the other functionals took its lowest structure, which they relaxed again on metals and left as it was elsewhere, so another form may be lower in them. Each value is for the lowest structure found in which the adsorbate stays whole, counted from the clean slab and the free adsorbate, and is negative for binding. A member that reacted in every start, or in effect in its lowest structure, is missing. Reactions weren't searched for and no barrier was calculated, so a member with no remark on a lower product may be only metastable too. Members can also differ in their cell, as each one's coverage shows, and unlike surfaces in their slab's thickness and in how fully they're ended."], "members": [{"member": "NH3", "note": "0.9 per nm²; N bonded to the surface's Hf at 2.35 Å, hydrogen-bonded; counted from a metastable form of the clean slab", "r²SCAN+rVV10": -1.64, "rev-vdW-DF2": -1.45, "RPBE-D3": -1.32, "HSE06-D3": -1.58, "ωB97M-V": -1.63}, {"member": "PH3", "note": "0.9 per nm²; P bonded to the surface's Hf at 2.83 Å; counted from a metastable form of the clean slab; its class is unchecked against measurements", "r²SCAN+rVV10": -0.96, "rev-vdW-DF2": -0.82, "RPBE-D3": -0.73, "HSE06-D3": -1.02, "ωB97M-V": -0.93}, {"member": "AsH3", "note": "0.9 per nm²; As bonded to the surface's Hf at 2.95 Å; counted from a metastable form of the clean slab; its class is unchecked against measurements", "r²SCAN+rVV10": -0.82, "rev-vdW-DF2": -0.66, "RPBE-D3": -0.6, "HSE06-D3": -0.92, "ωB97M-V": -0.82}], "agreement": {"margin": 0.05, "all methods": {"on_each_member's_sign": {"agree": 3, "disagree": 0}, "on_each_pair's_order": {"agree": 3, "disagree": 0}}, "rev-vdW-DF2 against r²SCAN+rVV10": {"on_each_member's_sign": {"agree": 3, "disagree": 0}, "on_each_pair's_order": {"agree": 3, "disagree": 0}, "mean_difference": 0.163, "mean_absolute_difference_as_percent_of_the_mean_size": 14.3, "mean_absolute_difference_in_changes_between_members_as_percent_of_their_mean_size": 6.1}, "RPBE-D3 against r²SCAN+rVV10": {"on_each_member's_sign": {"agree": 3, "disagree": 0}, "on_each_pair's_order": {"agree": 3, "disagree": 0}, "mean_difference": 0.257, "mean_absolute_difference_as_percent_of_the_mean_size": 22.5, "mean_absolute_difference_in_changes_between_members_as_percent_of_their_mean_size": 12.2}, "HSE06-D3 against r²SCAN+rVV10": {"on_each_member's_sign": {"agree": 3, "disagree": 0}, "on_each_pair's_order": {"agree": 3, "disagree": 0}, "mean_difference": -0.0333, "mean_absolute_difference_as_percent_of_the_mean_size": 6.4, "mean_absolute_difference_in_changes_between_members_as_percent_of_their_mean_size": 19.5}, "ωB97M-V against r²SCAN+rVV10": {"on_each_member's_sign": {"agree": 3, "disagree": 0}, "on_each_pair's_order": {"agree": 3, "disagree": 0}, "mean_difference": 0.0133, "mean_absolute_difference_as_percent_of_the_mean_size": 1.2, "mean_absolute_difference_in_changes_between_members_as_percent_of_their_mean_size": 3.7}}}]}